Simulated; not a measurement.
{"formula": "Rb3PO4·7H2O", "space_group": "P2_1", "property": "orbital make-up of the electronic states", "method": {"name": "r²SCAN, with Löwdin's projections of the states", "program": "our DFT code", "known_error": "In our tests on 61 crystals, our DFT code and VASP agreed within 0.05 eV on a centre and 1 point on a share nine times in ten, but another choice of orbitals often changes a share by 10 to 60% of itself, and typically moves a centre by 0.1 eV, or by 0.3 for an early metal's d and 0.7 for a metal's p."}, "notes": ["Our DFT code projects the states on free atoms' orbitals, made orthogonal by Löwdin's method, and our own script averages over energy, so counts and shares are approximate.", "A shell's centre is the mean energy of the middle 80% of its filled states, over all its element's atoms, and its marks are the means around their 10% and 90% points. Its count includes its share of the bonds, so a formally empty shell has one too.", "What a shell has below the lowest energy that is counted, as in the 2s bands of N, O and F, is left out, so its count can be short.", "Energies are from the valence-band top, and states are counted down to −12 eV, or −17 for Rb 4p. A shell may have gaps between its marks, so its centre is a mean and needn't be a level. Weight in a distant band can pull a mark far out, and the centre too.", "The shares of the highest filled and the lowest empty state are means over any states that are degenerate with them. Those within 0.3 eV can differ, since a flatter band nearby can outweigh that state.", "These states are calculated without spin–orbit coupling, which would split Rb 4p.", "The remaining notes are on the crystal's structure and ground state.", "The gap in r²SCAN is typically 20 to 30% too narrow, by our tests."], "caution": "Some of these results are doubtful; see the notes after them.", "structure": {"cell": {"a": 8.012, "b": 9.461, "c": 8.67, "beta": 108.74}, "sites": [["Rb", "2a", 0.0175, 0, 0.3064], ["Rb", "2a", 0.0711, 0.1255, 0.762], ["Rb", "2a", 0.3545, 0.5977, 0.1278], ["H", "2a", 0.0319, 0.3267, 0.411], ["H", "2a", 0.0725, 0.7893, 0.9296], ["H", "2a", 0.1183, 0.2188, 0.1358], ["H", "2a", 0.1662, 0.7741, 0.6139], ["H", "2a", 0.269, 0.3425, 0.3598], ["H", "2a", 0.298, 0.4665, 0.4879], ["H", "2a", 0.3329, 0.8467, 0.8598], ["H", "2a", 0.3357, 0.9665, 0.9911], ["H", "2a", 0.3444, 0.0988, 0.5039], ["H", "2a", 0.3585, 0.2926, 0.951], ["H", "2a", 0.3582, 0.7878, 0.4679], ["H", "2a", 0.3683, 0.4101, 0.8185], ["H", "2a", 0.365, 0.9616, 0.6131], ["H", "2a", 0.4092, 0.8816, 0.3419], ["P", "2a", 0.4731, 0.1503, 0.2466], ["O", "2a", 0.0026, 0.2152, 0.0504], ["O", "2a", 0.0414, 0.7654, 0.5468], ["O", "2a", 0.2172, 0.4327, 0.382], ["O", "2a", 0.2741, 0.8804, 0.9369], ["O", "2a", 0.2968, 0.3722, 0.8825], ["O", "2a", 0.3127, 0.1795, 0.3055], ["O", "2a", 0.3221, 0.8114, 0.3523], ["O", "2a", 0.3269, 0.06, 0.6028], ["O", "2a", 0.3954, 0.7762, 0.6991], ["O", "2a", 0.4116, 0.1369, 0.0592], ["O", "2a", 0.4377, 0.5105, 0.6773]], "relaxed_in": "r²SCAN", "starting_structure": "a guess, made by putting other elements into another crystal's structure, and relaxing or resizing it with learned potentials"}, "values": {"filled_shells": {"Rb 4p": {"electrons_per_atom": 6.0, "centre_eV": -8.9, "lower_mark_eV": -9.2, "upper_mark_eV": -8.5}, "H 1s": {"electrons_per_atom": 0.4, "centre_eV": -6.9, "lower_mark_eV": -8.0, "upper_mark_eV": -3.9}, "P 3p": {"electrons_per_atom": 1.1, "centre_eV": -4.14, "lower_mark_eV": -5.6, "upper_mark_eV": -2.5}, "O 2p": {"electrons_per_atom": 5.1, "centre_eV": -3.07, "lower_mark_eV": -7.4, "upper_mark_eV": -0.7}}, "shares_within_0.3_eV_of_the_valence_band_top_percent": {"O 2p": 98, "H 1s": 1, "the rest": 1}, "shares_within_0.3_eV_of_the_conduction_band_bottom_percent": {"H 1s": 14, "O 2p": 2, "the rest": 84}, "shares_of_the_highest_filled_state_percent": {"O 2p": 98, "the rest": 1}, "shares_of_the_lowest_empty_state_percent": {"H 1s": 13, "O 2p": 1, "the rest": 86}}, "ground_state": {"method": "r²SCAN", "program": "our DFT code", "energy_above_hull_meV_per_atom": 0, "magnetic_order": "none"}, "notes_on_the_results": {"notes": ["The highest energy at which Rb 4p holds most of the states is −8.65 eV, and the next band begins 0.45 eV above that.", "The rest of the states lies in shells that aren't named, such as most elements' outer s, or in no orbital, as between the atoms. At the conduction-band bottom it is so large that the named shells are a poor description. Most metals' empty p shells aren't projected on, so their neighbours' counts and shares take in part of that weight."]}, "run_times": {"this_property": ["Our DFT code, r²SCAN single point with density of states (58 atoms, 36 k-points, 336-point k-mesh for the density of states): 6.3 min on 16 vCPUs (Intel Xeon)."]}}